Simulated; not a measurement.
{"title": "Ordered monolayers of R–SH (R = octyl) on bare W(110)", "method": "Plane-wave PAW DFT in VASP 6.6.1, at 0 K with no vibrations. rev-vdW-DF2 relaxed the structures, and r²SCAN+rVV10, optB88-vdW and BEEF-vdW are single points on those. The three vdW-DFs use VASP's recommended PAW datasets at 500 eV, and r²SCAN+rVV10 harder ones at 600 eV. The single points have real-space projectors, a dipole correction and on a metal a finer mesh of k-points than the relaxations. Smearing is Gaussian, of 0.15 eV on a metal and otherwise 0.03, and energies are extrapolated to none. At each density, rigid molecules with extended chains were packed from random starts, the learned potential PET-MAD-S with D3 relaxed and varied the best of those, and DFT relaxed the lowest few. The free molecule is the lowest of up to four conformers, with its chain extended. Where a layer seemed to lie too high it had a further start, which was built from a like layer with another tail or on a like face, or came from a longer search on the potential.", "known_errors": "This kind of calculation missed our marks against measured monolayers, each of which was compared at its measured density, or else at the one with the lowest energy per molecule. For 33 layers the change of work function was off by 0.5 to 0.6 eV (69 to 87%, by the functional), mostly too negative, which is about as poor as guessing one value. Only 8 of those were measured from a clean face, and there rev-vdW-DF2 was off by 0.4 eV (56%). The tilts of 22 were off by 23° (109%), mostly too large. The thicknesses of 13 were off by 18%, and the densities of 18 by 19%, both mostly too small. The energies are unchecked. A second, harder search of 55 random layers found a packing over 0.1 eV lower for 3 of them, by up to 0.3 eV (16%). It moved their changes of work function, which depend strongly on the packing, by about 0.14 eV (12%) on average, and by up to 1.6 eV. Finer k-points moved 16 layers' energies by at most 0.02 eV (0.3% on average). The layer is a perfect crystal with at most three molecules in its cell, on a flat face. So small a cell can space the heads unevenly, which overstates a layer's crowding. A real layer has disordered chains, domains and pinholes, and may rebuild the face, as thiolates do on Cu, Ag and Au by binding adatoms. The search started from the stated form of the head, with acidic protons free to move, so another form may be lower. No barrier to forming the layer, or to its falling apart, was calculated. The energies leave out the entropy that a gas loses on binding, and any solvent, so they don't by themselves say which density forms. ", "face": {"name": "bare W(110)", "made": "The slab was cut from the bulk crystal, with 4 atomic layers. The lowest 2 are held at the bulk's places. It keeps the lattice constants of r²SCAN+rVV10, and was relaxed again in each layer's own cell."}, "molecule": {"formula": "C₈H₁₈S", "smiles": "SCCCCCCCC", "R": "octyl"}, "equation": "R–SH → RS* + ½ H₂", "notation": "* marks what is on the face, and a negative energy is downhill from the clean face and the gas. A tilt is from the face's normal, and the thickness runs from the clean face's highest atom to each molecule's highest, both other than H, and is averaged over the cell's molecules. The change of work function is that of the vacuum level over the face, against that under the slab.", "layers": [{"molecules_per_nm²": 4.72, "area_per_molecule_Å²": 21.2, "molecules_in_the_cell": 1, "k_points": "9×10", "energy_of_the_equation_per_molecule_eV": {"rev-vdW-DF2": -2.96, "r²SCAN+rVV10": -3.13, "optB88-vdW": -3.13, "BEEF-vdW": -2.53}, "energy_per_area_in_rev-vdW-DF2_eV_per_nm²": -13.9, "work_function_of_the_clean_slab_eV": {"rev-vdW-DF2": 5.09, "r²SCAN+rVV10": 5.02, "optB88-vdW": 5.07, "BEEF-vdW": 5.07}, "tilt_of_each_tail_degrees": [35], "thickness_Å": 10.7, "gauche_bonds_within_the_cell's_tails": 0, "each_molecule's_bonds_to_the_face_Å": ["S–W 2.44, S–W 2.52, S–W 2.54"], "packings_relaxed_with_the_potential": 54, "DFT's_other_packings_above_it_eV_per_molecule": [0.02, 0.03]}, {"molecules_per_nm²": 4.04, "area_per_molecule_Å²": 24.7, "molecules_in_the_cell": 2, "k_points": "4×9", "energy_of_the_equation_per_molecule_eV": {"rev-vdW-DF2": -2.99, "r²SCAN+rVV10": -3.15, "optB88-vdW": -3.15, "BEEF-vdW": -2.58}, "energy_per_area_in_rev-vdW-DF2_eV_per_nm²": -12.1, "work_function_of_the_clean_slab_eV": {"rev-vdW-DF2": 5.07, "r²SCAN+rVV10": 5.02, "optB88-vdW": 5.07, "BEEF-vdW": 5.07}, "tilt_of_each_tail_degrees": [46, 42], "thickness_Å": 9.5, "gauche_bonds_within_the_cell's_tails": 0, "each_molecule's_bonds_to_the_face_Å": ["S–W 2.47, S–W 2.49, S–W 2.50", "S–W 2.44, S–W 2.47, S–W 2.49, S–W 3.24"], "packings_relaxed_with_the_potential": 78, "DFT's_other_packings_above_it_eV_per_molecule": [0.01, 0.1]}, {"molecules_per_nm²": 3.54, "area_per_molecule_Å²": 28.3, "molecules_in_the_cell": 1, "k_points": "8×8", "energy_of_the_equation_per_molecule_eV": {"rev-vdW-DF2": -3.09, "r²SCAN+rVV10": -3.24, "optB88-vdW": -3.26, "BEEF-vdW": -2.66}, "energy_per_area_in_rev-vdW-DF2_eV_per_nm²": -10.9, "work_function_of_the_clean_slab_eV": {"rev-vdW-DF2": 5.06, "r²SCAN+rVV10": 5.01, "optB88-vdW": 5.05, "BEEF-vdW": 5.05}, "tilt_of_each_tail_degrees": [52], "thickness_Å": 8.5, "gauche_bonds_within_the_cell's_tails": 0, "each_molecule's_bonds_to_the_face_Å": ["S–W 2.45, S–W 2.50, S–W 2.51"], "packings_relaxed_with_the_potential": 70, "DFT's_other_packings_above_it_eV_per_molecule": [0.12, 0.13, 0.17]}], "between_the_densities": {"molecules_per_nm²_with_the_lowest_energy_per_molecule": {"rev-vdW-DF2": 3.54, "r²SCAN+rVV10": 3.54, "optB88-vdW": 3.54, "BEEF-vdW": 3.54}, "one_density_is_within_0.05_eV_of_the_lowest_in_every_method": true, "energy_of_each_added_molecule_eV": {"from 3.54 to 4.04 per nm²": {"rev-vdW-DF2": -2.3, "r²SCAN+rVV10": -2.6, "optB88-vdW": -2.4, "BEEF-vdW": -2.1}, "from 4.04 to 4.72 per nm²": {"rev-vdW-DF2": -2.8, "r²SCAN+rVV10": -3.0, "optB88-vdW": -3.0, "BEEF-vdW": -2.2}}, "note": "An added molecule's energy is a small difference between two layers, which magnifies their errors several times."}, "structure_of_one_layer": {"molecules_per_nm²": 4.72, "cell_Å": [[0.913, 5.162, 0.0], [-3.65, 2.581, 0.0], [0.0, 0.0, 36.0]], "atoms_Å": ["W -2.74 3.87 1.00 held", "W -1.83 5.16 3.24 held", "W -1.82 1.29 5.49", "W -0.91 2.56 7.69", "W 0.00 3.87 1.00 held", "W 0.00 0.00 3.24 held", "W -2.73 3.88 5.47", "W -1.82 5.14 7.68", "W -1.83 1.29 1.00 held", "W -0.91 2.58 3.24 held", "W 0.00 3.87 5.49", "W -3.64 2.57 7.69", "S -0.39 4.22 9.53", "C -1.01 5.21 11.02", "C 0.10 5.33 12.05", "C -0.18 6.40 13.11", "C 0.94 6.52 14.14", "C 0.69 7.61 15.18", "C 1.78 7.71 16.24", "C 1.54 8.83 17.26", "C 2.63 8.94 18.32", "H -1.92 4.71 11.39", "H -1.28 6.19 10.60", "H 1.04 5.58 11.52", "H 0.28 4.35 12.53", "H -1.14 6.18 13.62", "H -0.32 7.37 12.60", "H 1.90 6.72 13.62", "H 1.07 5.55 14.65", "H 0.58 8.59 14.67", "H -0.29 7.43 15.68", "H 1.87 6.75 16.78", "H 2.76 7.87 15.75", "H 0.56 8.67 17.75", "H 1.44 9.79 16.72", "H 3.62 9.12 17.86", "H 2.43 9.77 19.02", "H 2.71 8.01 18.91"]}, "run_times": ["rev-vdW-DF2 relaxation of a molecule in VASP, with the learned potential PET-MAD-S choosing the steps, 2 runs (27 atoms): 268 to 273 s each on 32 vCPUs (AMD EPYC).", "single points of a molecule in VASP, in rev-vdW-DF2, optB88-vdW, BEEF-vdW (27 atoms): 271 s on 32 vCPUs (AMD EPYC).", "single points of a molecule in VASP, in r²SCAN+rVV10 (27 atoms): 659 s on 32 vCPUs (AMD EPYC).", "rev-vdW-DF2 relaxation of a molecule in VASP, with the learned potential PET-MAD-S choosing the steps (2 atoms): 160 s on 8 vCPUs (AMD EPYC).", "single points of a molecule in VASP, in rev-vdW-DF2, optB88-vdW, BEEF-vdW (2 atoms): 206 s on 8 vCPUs (AMD EPYC).", "single points of a molecule in VASP, in r²SCAN+rVV10 (2 atoms): 183 s on 8 vCPUs (AMD EPYC).", "search over packings with the learned potential PET-MAD-S and D3, 2 runs (38 to 42 atoms): 123 to 224 s each on 16 vCPUs (AMD EPYC).", "rev-vdW-DF2 relaxation in VASP, with the learned potential PET-MAD-S choosing the steps, 16 runs (12 to 42 atoms): 692 to 3,981 s each on 16 vCPUs (AMD EPYC, Intel Xeon).", "single points in VASP, in rev-vdW-DF2, optB88-vdW, BEEF-vdW, 9 runs (12 to 42 atoms): 1,329 to 3,674 s each on 16 vCPUs (AMD EPYC, Intel Xeon).", "single points in VASP, in r²SCAN+rVV10, 6 runs (12 to 80 atoms): 2,006 to 6,970 s each on 32 vCPUs (AMD EPYC).", "single points in VASP, in rev-vdW-DF2, with spin, 2 runs (38 to 42 atoms): 909 to 1,010 s each on 16 vCPUs (AMD EPYC).", "search over packings with the learned potential PET-MAD-S and D3 (80 atoms): 246 s on 32 vCPUs (Intel Xeon).", "rev-vdW-DF2 relaxation in VASP, with the learned potential PET-MAD-S choosing the steps, 3 runs (80 atoms): 3,652 to 10,883 s each on 32 vCPUs (AMD EPYC).", "single points in VASP, in rev-vdW-DF2, optB88-vdW, BEEF-vdW, 3 runs (80 atoms): 3,033 to 3,901 s each on 32 vCPUs (AMD EPYC).", "single points in VASP, in rev-vdW-DF2, with spin (80 atoms): 739 s on 32 vCPUs (AMD EPYC)."]}